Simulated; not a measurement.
{"material": "Fm-3m LaTe(100) on P6₃mc AlN(10-10)", "family": "metals on semiconductors and insulators", "design": {"substrate": "AlN", "film": "LaTe", "fit": 1}, "method": "One abrupt interface between two stoichiometric slabs in vacuum, at 0 K, with the film strained to the substrate. Indices are on the axes of each space group's standard setting. Each crystal was relaxed beforehand in r²SCAN+rVV10 in VASP. The learned potential PET-MAD ranked its faces and endings, and with D3 chose the arrangement, and but for magnetic metals and some other magnets set the film's thinning and inner displacements and each slab's far face, which DFT holds as they are. r²SCAN+rVV10 in our DFT code (PAW, 480 eV, dipole correction) relaxed up to 6 Å on each side of the interface, and the same atoms of each slab alone, for up to three pairs of endings. The values are those of the pair with the highest work of separation less the cost of its two cuts, which is the potential's less what the bare slabs gain in DFT. Band edges are those of the unstrained bulk crystals in HSE06, plus any spin–orbit shift from r²SCAN in VASP, lined up by the atoms' potentials in each slab's middle, and followed to the interface along any field there.", "check_against_measurements": {"summary": "The barriers were compared with published measurements on 249 pairs, whatever face was measured and with a pair's two barriers related by its measured gap, and were 0.45 eV off for electrons and 0.53 for holes (root mean square), with the largest misses on wide gaps. Their differences between two substrates under one metal beat predicting none, though for electrons only narrowly without the gaps of over 5 eV, but those between two metals on one substrate didn't: they were 0.44 eV off against 0.38, though 70% of those measured at 0.2 eV or more had the right sign. The works were compared with those of 62 pairs, mostly from liquid drops on ceramics or glass and then raised by 28% (the median by which the solid metals' calculated surface energies exceed their liquids' measured surface tensions), and were 0.76 J/m² too high on average, most of all on nitrides, SiC and diamond, and their differences were worse than predicting none (1.04 against 0.54 J/m²). The dipole is unchecked. Where two metals' barriers were calculated to differ by 0.65 eV or more, the measured difference was typically a third of that, so a ranking of metals is the calculation's, and may not hold in real contacts. The 25 electron barriers that were calculated at 0.6 eV or less, with 1.5 eV or more for holes, were 0.5 eV too low on average. About a fifth of the library was added after this comparison: most of its magnets, ordered alloys and semimetals, every crystal of over 24 atoms, and those with Pr, Nd or a noble gas. Eleven electron barriers with those metals, seven of them Cr's, were then 0.77 eV off, or 0.43 without Cr on BN, which was 2.2 eV too low. Three more were stopped unfinished.", "properties": {"electron barrier": {"bar": "missed, with an error in a change of substrate of 0.63 eV, against a bar of 0.40 and 1.31 for predicting no change", "least_change_taken_as_resolved": "0.65 eV"}, "hole barrier": {"bar": "missed, with an error in a change of substrate of 0.80 eV, against a bar of 0.40 and 1.71 for predicting no change", "least_change_taken_as_resolved": "0.8 eV"}}, "failed": {"a barrier's change between two metals on one substrate": "an error of 0.44 eV, against a bar of 0.40 and 0.38 for predicting no change", "work of separation": "an error in a change of 1.04 J/m², against a bar of 0.45 and 0.54 for predicting no change"}}, "known_limit": "Against measurements of liquid metals on crystals with a gap, this method's works of separation did worse than predicting no change. They are those of ideal, clean faces, and can be many times the measured ones, above all on diamond, SiC and nitrides.", "warnings": ["Nothing tests how far the two crystals would react in time, or whether this interface could be grown. Other faces, endings or oxygen contents can give very different values."], "substrate": {"formula": "AlN", "space_group": "P6_3mc", "lattice_lengths_A": [3.102, 3.102, 4.972], "face": "(10-10)", "cells_in_the_ending": 1, "outer_planes_before_relaxing": "AlN, AlN at 0.9 Å, AlN at 2.7 Å", "on_the_relaxed_bare_face": "each element's outermost atom lies at a depth of 0.0 Å for N and 0.2 Å for Al", "hse06_gap_eV": 5.64, "r2scan_rvv10_gap_without_spin_orbit_coupling_eV": 4.88, "spin_orbit_coupling_included": false, "bare_ionisation_energy_eV": 6.85, "bare_electron_affinity_eV": 1.21}, "film": {"formula": "LaTe", "space_group": "Fm-3m", "lattice_lengths_A": [6.466, 6.466, 6.466], "face": "(100)", "cells_in_the_ending": 1, "outer_planes_before_relaxing": "LaTe, LaTe at 3.2 Å", "on_the_relaxed_bare_face": "each element's outermost atom lies at a depth of 0.0 Å for Te and 0.5 Å for La", "note": "The lattice lengths are the unstrained crystal's, and the bare levels the strained film's.", "bare_work_function_eV": 2.89}, "fit": "3 cells of LaTe(100) on 4 of AlN(10-10), with [001] along [1-210], in 61.7 Å² and 136 atoms; the film is strained by +2.5% and −4.1% in the plane and +0.5% along its normal", "values": {"electron_barrier_eV": 2.19, "hole_barrier_eV": 3.46, "work_of_separation_J_per_m2": 1.17, "shortest_distance_across_A": 2.6, "interface_dipole_eV": -0.51}, "standard_errors": {}, "definitions": {"electron_barrier_eV": "The substrate's conduction edge less the Fermi level.", "hole_barrier_eV": "The Fermi level less the substrate's valence edge.", "work_of_separation_J_per_m2": "The energy to part the interface into two relaxed slabs, with the film still strained.", "shortest_distance_across_A": "The shortest distance between an atom of the substrate and one of the film.", "interface_dipole_eV": "How far joining raises the film's levels against the substrate's, from where a common vacuum level puts them."}, "search": ["the learned potential PET-MAD, with D3's dispersion, relaxed 32 placings, and has a work of separation of 1.24 J/m² for this one", "AlN ends, before relaxing and in one cell of its face, in AlN, AlN at 0.9 Å, AlN at 2.7 Å", "LaTe ends, before relaxing and in one cell of its face, in LaTe, LaTe at 3.2 Å"], "other_endings": [], "bonding": "shortest distance across 2.60 Å (La–N, the film's atom first); contacts within 1.17 times their covalent radii and 0.7 Å of both atoms' shortest: La–N 11.3 per nm² at 2.60–3.18 Å, La–Al 11.3 per nm² at 3.04–3.75 Å", "structure": {"cell_A": [[-6.203, 0.0, 0.0], [-3.102, -9.944, 0.0], [0.0, 0.0, 43.2]], "symbols": "Al N Al N Al N Al N Al N Al N Al N Al N Al N Al N Al N Al N Al N Al N Al N Al N Al N Al N Al N Al N Al N Al N Al N Al N Al N Al N Al N Al N Al N Al N Al N Al N Al N Al N Al N Al N Al N Al N Al N Al N Al N Al N Al N Al N Al N Al N Al N Al N Al N Al N Al N Al N Al N Al N Al N Al N La Te La Te La Te La Te La Te La Te La Te La Te La Te La Te La Te La Te", "substrate_atoms": 112, "positions_from_the_learned_potential_A": [[-3.1, -0.13, 7.04], [-3.1, -1.88, 6.85], [-4.65, -2.47, 7.61], [-4.65, -4.37, 7.68], [-4.65, -0.02, 9.52], [-4.65, -1.91, 9.49], [-6.2, -2.48, 10.37], [-6.2, -4.39, 10.37], [-3.1, -0.01, 12.17], [-3.1, -1.91, 12.17], [-4.65, -2.49, 13.06], [-4.65, -4.39, 13.06], [-4.65, -0.01, 14.85], [-4.65, -1.91, 14.85], [-6.2, -2.49, 15.75], [-6.2, -4.39, 15.75], [-3.1, -0.01, 17.54], [-3.1, -1.91, 17.54], [-4.65, -2.49, 18.44], [-4.65, -4.39, 18.44], [-4.67, -0.01, 20.2], [-4.66, -1.91, 20.24], [-6.2, -2.51, 21.1], [-6.2, -4.4, 21.16], [-3.1, -0.03, 22.76], [-3.1, -1.92, 22.89], [-4.63, -2.58, 23.69], [-4.65, -4.42, 23.9], [-6.21, -0.13, 7.04], [-6.2, -1.88, 6.85], [-1.55, -2.47, 7.61], [-1.55, -4.37, 7.68], [-1.55, -0.02, 9.52], [-1.55, -1.91, 9.49], [-3.1, -2.48, 10.37], [-3.1, -4.39, 10.37], [-6.2, -0.01, 12.17], [-6.2, -1.91, 12.17], [-1.55, -2.49, 13.06], [-1.55, -4.39, 13.06], [-1.55, -0.01, 14.85], [-1.55, -1.91, 14.85], [-3.1, -2.49, 15.75], [-3.1, -4.39, 15.75], [-6.2, -0.01, 17.54], [-6.2, -1.91, 17.54], [-1.55, -2.49, 18.44], [-1.55, -4.39, 18.44], [-1.53, -0.01, 20.2], [-1.54, -1.91, 20.24], [-3.1, -2.52, 21.06], [-3.1, -4.41, 21.15], [-6.2, -0.02, 22.99], [-6.2, -1.92, 22.95], [-1.57, -2.56, 23.71], [-1.55, -4.4, 23.9], [-3.1, -5.11, 7.04], [-3.1, -6.86, 6.85], [-4.65, -7.44, 7.61], [-4.65, -9.34, 7.68], [-4.65, -4.99, 9.52], [-4.65, -6.88, 9.49], [-6.2, -7.45, 10.37], [-6.2, -9.36, 10.37], [-3.1, -4.98, 12.17], [-3.1, -6.88, 12.17], [-4.65, -7.47, 13.06], [-4.65, -9.36, 13.06], [-4.65, -4.98, 14.85], [-4.65, -6.88, 14.85], [-6.2, -7.47, 15.75], [-6.2, -9.36, 15.75], [-3.1, -4.98, 17.54], [-3.1, -6.88, 17.54], [-4.65, -7.47, 18.44], [-4.65, -9.36, 18.44], [-4.66, -4.98, 20.22], [-4.64, -6.87, 20.25], [-6.2, -7.47, 21.05], [-6.2, -9.36, 21.04], [-3.1, -4.94, 22.94], [-3.09, -6.87, 23.04], [-4.71, -7.58, 23.66], [-4.73, -9.4, 23.74], [-6.21, -5.11, 7.04], [-6.2, -6.86, 6.85], [-7.75, -7.44, 7.61], [-7.76, -9.34, 7.68], [-7.76, -4.99, 9.52], [-7.76, -6.88, 9.49], [-3.1, -7.45, 10.37], [-3.1, -9.36, 10.37], [-6.2, -4.98, 12.17], [-6.2, -6.88, 12.17], [-7.75, -7.47, 13.06], [-7.75, -9.36, 13.06], [-7.75, -4.98, 14.85], [-7.75, -6.88, 14.85], [-3.1, -7.47, 15.75], [-3.1, -9.36, 15.75], [-6.2, -4.98, 17.54], [-6.2, -6.88, 17.54], [-7.75, -7.47, 18.44], [-7.75, -9.36, 18.44], [-7.75, -4.98, 20.22], [-7.77, -6.87, 20.24], [-3.1, -7.48, 21.11], [-3.1, -9.37, 21.16], [-6.2, -4.99, 22.97], [-6.2, -6.87, 22.86], [-7.69, -7.58, 23.67], [-7.67, -9.4, 23.75], [-3.17, -3.08, 35.9], [-6.27, -3.08, 36.35], [-6.27, -3.08, 33.0], [-3.16, -3.08, 32.82], [-3.17, -3.19, 29.76], [-6.27, -3.18, 29.64], [-6.27, -3.53, 26.25], [-3.17, -2.92, 26.63], [-6.27, -6.39, 35.9], [-3.17, -6.39, 36.35], [-3.16, -6.4, 33.0], [-6.27, -6.4, 32.82], [-6.27, -6.44, 29.65], [-3.17, -6.47, 29.45], [-3.16, -5.92, 25.95], [-6.27, -6.75, 26.35], [-3.17, -9.71, 35.9], [-6.27, -9.71, 36.35], [-6.27, -9.71, 33.0], [-3.16, -9.71, 32.82], [-3.15, -9.83, 29.71], [-6.25, -9.76, 29.61], [-6.21, -9.87, 25.82], [-0.01, -0.02, 26.65]], "relaxed_positions_A": [[-3.1, -0.13, 7.04], [-3.1, -1.88, 6.85], [-4.65, -2.47, 7.61], [-4.65, -4.37, 7.68], [-4.65, -0.02, 9.52], [-4.65, -1.91, 9.49], [-6.2, -2.48, 10.37], [-6.2, -4.39, 10.37], [-3.1, -0.01, 12.17], [-3.1, -1.91, 12.17], [-4.65, -2.49, 13.06], [-4.65, -4.39, 13.06], [-4.65, -0.01, 14.85], [-4.65, -1.91, 14.85], [-6.2, -2.49, 15.75], [-6.2, -4.39, 15.75], [-3.1, -0.01, 17.54], [-3.1, -1.91, 17.54], [-4.65, -2.49, 18.44], [-4.65, -4.39, 18.44], [-4.67, -0.01, 20.22], [-4.65, -1.91, 20.23], [-6.2, -2.51, 21.12], [-6.2, -4.4, 21.15], [-3.11, -0.02, 22.78], [-3.11, -1.91, 22.93], [-4.67, -2.55, 23.78], [-4.65, -4.41, 23.89], [-6.21, -0.13, 7.04], [-6.2, -1.88, 6.85], [-1.55, -2.47, 7.61], [-1.55, -4.37, 7.68], [-1.55, -0.02, 9.52], [-1.55, -1.91, 9.49], [-3.1, -2.48, 10.37], [-3.1, -4.39, 10.37], [-6.2, -0.01, 12.17], [-6.2, -1.91, 12.17], [-1.55, -2.49, 13.06], [-1.55, -4.39, 13.06], [-1.55, -0.01, 14.85], [-1.55, -1.91, 14.85], [-3.1, -2.49, 15.75], [-3.1, -4.39, 15.75], [-6.2, -0.01, 17.54], [-6.2, -1.91, 17.54], [-1.55, -2.49, 18.44], [-1.55, -4.39, 18.44], [-1.53, -0.01, 20.22], [-1.55, -1.91, 20.23], [-3.1, -2.51, 21.12], [-3.1, -4.4, 21.14], [-6.2, -0.01, 23.01], [-6.2, -1.9, 22.89], [-1.54, -2.52, 23.79], [-1.55, -4.39, 23.89], [-3.1, -5.11, 7.04], [-3.1, -6.86, 6.85], [-4.65, -7.44, 7.61], [-4.65, -9.34, 7.68], [-4.65, -4.99, 9.52], [-4.65, -6.88, 9.49], [-6.2, -7.45, 10.37], [-6.2, -9.36, 10.37], [-3.1, -4.98, 12.17], [-3.1, -6.88, 12.17], [-4.65, -7.47, 13.06], [-4.65, -9.36, 13.06], [-4.65, -4.98, 14.85], [-4.65, -6.88, 14.85], [-6.2, -7.47, 15.75], [-6.2, -9.36, 15.75], [-3.1, -4.98, 17.54], [-3.1, -6.88, 17.54], [-4.65, -7.47, 18.44], [-4.65, -9.36, 18.44], [-4.66, -4.97, 20.25], [-4.64, -6.87, 20.23], [-6.2, -7.46, 21.08], [-6.2, -9.35, 21.04], [-3.1, -4.91, 22.97], [-3.1, -6.86, 23.01], [-4.71, -7.55, 23.7], [-4.73, -9.37, 23.73], [-6.21, -5.11, 7.04], [-6.2, -6.86, 6.85], [-7.75, -7.44, 7.61], [-7.76, -9.34, 7.68], [-7.76, -4.99, 9.52], [-7.76, -6.88, 9.49], [-3.1, -7.45, 10.37], [-3.1, -9.36, 10.37], [-6.2, -4.98, 12.17], [-6.2, -6.88, 12.17], [-7.75, -7.47, 13.06], [-7.75, -9.36, 13.06], [-7.75, -4.98, 14.85], [-7.75, -6.88, 14.85], [-3.1, -7.47, 15.75], [-3.1, -9.36, 15.75], [-6.2, -4.98, 17.54], [-6.2, -6.88, 17.54], [-7.75, -7.47, 18.44], [-7.75, -9.36, 18.44], [-7.75, -4.97, 20.24], [-7.77, -6.87, 20.23], [-3.1, -7.47, 21.14], [-3.1, -9.36, 21.15], [-6.2, -4.97, 23.01], [-6.21, -6.86, 22.86], [-7.69, -7.55, 23.7], [-7.67, -9.37, 23.74], [-3.17, -3.04, 36.03], [-6.27, -3.04, 36.48], [-6.26, -3.05, 33.13], [-3.16, -3.05, 32.95], [-3.17, -3.06, 29.8], [-6.27, -3.07, 29.8], [-6.28, -3.39, 26.42], [-3.18, -2.93, 26.68], [-6.27, -6.36, 36.03], [-3.17, -6.36, 36.48], [-3.16, -6.36, 33.13], [-6.26, -6.36, 32.95], [-6.27, -6.36, 29.64], [-3.17, -6.37, 29.67], [-3.17, -5.97, 25.98], [-6.27, -6.65, 26.38], [-3.17, -9.67, 36.03], [-6.27, -9.67, 36.48], [-6.26, -9.68, 33.13], [-3.16, -9.68, 32.95], [-3.16, -9.72, 29.78], [-6.26, -9.68, 29.74], [-6.19, -9.86, 25.82], [-0.01, 0.26, 26.73]], "largest_force_eV_per_A": 0.053}, "run_times": ["structure search with the learned potential PET-MAD and D3 (136 atoms): 205 s on 16 vCPUs (AMD EPYC).", "r²SCAN+rVV10 potentials and edges of a bulk crystal in our DFT code (4 atoms): 4 s on 16 vCPUs (AMD EPYC).", "HSE06 band edges of a bulk crystal in our DFT code (4 atoms): 8 s on 16 vCPUs (Intel Xeon).", "r²SCAN+rVV10 relaxation of a slab in our DFT code, 3 runs (24 to 136 atoms): 26 to 752 s each on 16 vCPUs (Intel Xeon).", "r²SCAN+rVV10 single point of a slab in our DFT code, 3 runs (24 to 136 atoms): 74 to 400 s each on 16 vCPUs (AMD EPYC, Intel Xeon)."]}